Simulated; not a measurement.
{"material": "P4₂/mnm SnO₂(110) on Pnma GeS(100)", "family": "junctions of semiconductors and insulators", "design": {"substrate": "GeS", "film": "SnO2", "fit": 1}, "method": "One abrupt interface between two stoichiometric slabs in vacuum, at 0 K, with the film strained to the substrate. Indices are on the axes of each space group's standard setting. Each crystal was relaxed beforehand in r²SCAN+rVV10 in VASP. The learned potential PET-MAD ranked its faces and endings, and with D3 chose the arrangement, and but for magnetic metals and some other magnets set the film's thinning and inner displacements and each slab's far face, which DFT holds as they are. r²SCAN+rVV10 in our DFT code (PAW, 480 eV, dipole correction) relaxed up to 6 Å on each side of the interface, and the same atoms of each slab alone, for up to three pairs of endings. The values are those of the pair with the highest work of separation less the cost of its two cuts, which is the potential's less what the bare slabs gain in DFT. Band edges are those of the unstrained bulk crystals in HSE06, plus any spin–orbit shift from r²SCAN in VASP, lined up by the atoms' potentials in each slab's middle, and followed to the interface along any field there.", "check_against_measurements": {"summary": "The valence offsets were compared with published measurements on 103 pairs, whatever face was measured, and the conduction offsets on 40, many of them derived from measured gaps. They were 0.91 and 0.93 eV off (root mean square). Half of the valence offsets were within 0.38 eV, but 19 missed by over 1 eV, and the worst by 3.9 eV. Sorted afterwards, those with a face that is said to be made neutral by a partly filled plane, or with a warning of a field, did no better than predicting no change, and those with a gap of over 6 eV were about 1.2 eV off. The work and the dipole are unchecked. About a fifth of the library was added after this comparison: most of its magnets, ordered alloys and semimetals, every crystal of over 24 atoms, and those with Pr, Nd or a noble gas.", "properties": {"valence offset": {"bar": "missed, with a mean error in a change of 0.92 eV, against a bar of 0.35 and 1.76 for predicting no change", "least_change_taken_as_resolved": "0.95 eV"}, "conduction offset": {"bar": "missed, with a mean error in a change of 0.70 eV, against a bar of 0.35 and 1.42 for predicting no change", "least_change_taken_as_resolved": "0.95 eV"}}}, "warnings": ["Nothing tests how far the two crystals would react in time, or whether this interface could be grown. Other faces, endings or oxygen contents can give very different values."], "caution": "Some of these results are doubtful; see the notes after them.", "substrate": {"formula": "GeS", "space_group": "Pnma", "lattice_lengths_A": [10.519, 3.602, 4.409], "face": "(100)", "cells_in_the_ending": 1, "outer_planes_before_relaxing": "GeS, GeS at 2.5 Å", "on_the_relaxed_bare_face": "each element's outermost atom lies at a depth of 0.0 Å for Ge and 0.3 Å for S", "hse06_gap_eV": 1.69, "r2scan_rvv10_gap_without_spin_orbit_coupling_eV": 1.3, "spin_orbit_coupling_included": true, "bare_ionisation_energy_eV": 5.16, "bare_electron_affinity_eV": 3.47}, "film": {"formula": "SnO2", "space_group": "P4_2/mnm", "lattice_lengths_A": [4.752, 4.752, 3.205], "face": "(110)", "cells_in_the_ending": 1, "outer_planes_before_relaxing": "O, Sn₂O₂ at 1.3 Å, O at 2.6 Å", "on_the_relaxed_bare_face": "each element's outermost atom lies at a depth of 0.0 Å for O and 1.2 Å for Sn", "note": "The lattice lengths are the unstrained crystal's, and the bare levels the strained film's.", "hse06_gap_eV": 2.85, "r2scan_rvv10_gap_without_spin_orbit_coupling_eV": 1.75, "spin_orbit_coupling_included": true, "bare_ionisation_energy_eV": 9.21, "bare_electron_affinity_eV": 6.36}, "fit": "3 cells of SnO₂(110) on 4 of GeS(100), with [1-1-1] along [010], in 63.5 Å² and 188 atoms; the film is strained by +2.6% and −4.1% in the plane and +0.6% along its normal", "values": {"valence_offset_eV": -2.95, "conduction_offset_eV": -1.78, "work_of_separation_J_per_m2": 0.65, "shortest_distance_across_A": 1.99, "interface_dipole_eV": 1.1, "alignment": "a broken gap (type III), with the lower conduction edge in SnO₂ and the higher valence edge in GeS"}, "standard_errors": {"valence_offset_eV": 0.2, "conduction_offset_eV": 0.2, "interface_dipole_eV": 0.2}, "definitions": {"valence_offset_eV": "The film's valence edge less the substrate's.", "conduction_offset_eV": "The film's conduction edge less the substrate's.", "work_of_separation_J_per_m2": "The energy to part the interface into two relaxed slabs, with the film still strained.", "shortest_distance_across_A": "The shortest distance between an atom of the substrate and one of the film.", "interface_dipole_eV": "How far joining raises the film's levels against the substrate's, from where a common vacuum level puts them.", "standard_errors": "Rough allowances for tied endings, a field in a slab, charge in r²SCAN's bands or a semimetal's gap on the k-mesh. They aren't statistical, and leave out the method's own error."}, "search": ["the learned potential PET-MAD, with D3's dispersion, relaxed 32 placings, and has a work of separation of 0.65 J/m² for this one", "GeS ends, before relaxing and in one cell of its face, in GeS, GeS at 2.5 Å", "SnO₂ ends, before relaxing and in one cell of its face, in O, Sn₂O₂ at 1.3 Å, O at 2.6 Å"], "other_endings": [], "bonding": "shortest distance across 1.99 Å (O–Ge, the film's atom first); contacts within 1.17 times their covalent radii and 0.7 Å of both atoms' shortest: O–Ge 3.1 per nm² at 1.99–2.00 Å, Sn–S 1.6 per nm² at 2.55 Å", "structure": {"cell_A": [[-7.204, 0.0, 0.0], [-3.602, -8.819, 0.0], [0.0, 0.0, 60.48]], "symbols": "Ge S S Ge Ge S S Ge Ge S S Ge Ge S S Ge Ge S S Ge Ge S S Ge Ge S S Ge Ge S S Ge Ge S S Ge Ge S S Ge Ge S S Ge Ge S S Ge Ge S S Ge Ge S S Ge Ge S S Ge Ge S S Ge Ge S S Ge Ge S S Ge Ge S S Ge Ge S S Ge O Sn Sn O O O O Sn Sn O O O O Sn Sn O O O O Sn Sn O O O O Sn Sn O O O O Sn Sn O O O O Sn Sn O O O O Sn Sn O O O O Sn Sn O O O O Sn Sn O O O O Sn Sn O O O O Sn Sn O O O O Sn Sn O O O O Sn Sn O O O O Sn Sn O O O O Sn Sn O O O O Sn Sn O O O O Sn Sn O O O", "substrate_atoms": 80, "positions_from_the_learned_potential_A": [[-4.5, -1.76, 7.43], [-6.3, -0.16, 7.74], [-4.5, -2.35, 9.78], [-6.3, -3.95, 10.08], [-4.5, -0.58, 12.8], [-6.3, -2.17, 13.09], [-4.5, -4.38, 15.16], [-6.3, -2.78, 15.46], [-4.5, -1.63, 18.06], [-6.3, -0.03, 18.35], [-4.5, -2.24, 20.42], [-6.3, -3.83, 20.72], [-4.5, -0.58, 23.32], [-6.3, -2.17, 23.61], [-4.5, -4.38, 25.68], [-6.3, -2.78, 25.98], [-4.35, -1.4, 28.26], [-6.2, -0.05, 29.08], [-4.47, -2.27, 32.07], [-6.39, -3.84, 31.67], [-0.9, -1.76, 7.43], [-2.7, -0.16, 7.74], [-8.1, -2.35, 9.78], [-2.7, -3.95, 10.08], [-0.9, -0.58, 12.8], [-2.7, -2.17, 13.09], [-8.1, -4.38, 15.16], [-2.7, -2.78, 15.46], [-0.9, -1.63, 18.06], [-2.7, -0.03, 18.35], [-8.1, -2.24, 20.42], [-2.7, -3.83, 20.72], [-0.9, -0.58, 23.32], [-2.7, -2.17, 23.61], [-8.1, -4.38, 25.68], [-2.7, -2.78, 25.98], [-0.82, -1.68, 28.73], [-2.62, -0.08, 28.88], [-8.08, -2.2, 31.05], [-2.62, -3.84, 31.45], [-4.5, -6.17, 7.43], [-6.3, -4.57, 7.74], [-4.5, -6.76, 9.78], [-6.3, -8.36, 10.08], [-4.5, -4.99, 12.8], [-6.3, -6.58, 13.09], [-4.5, -8.79, 15.16], [-6.3, -7.19, 15.46], [-4.5, -6.03, 18.06], [-6.3, -4.44, 18.35], [-4.5, -6.64, 20.42], [-6.3, -8.24, 20.72], [-4.5, -4.99, 23.32], [-6.3, -6.58, 23.61], [-4.5, -8.79, 25.68], [-6.3, -7.19, 25.98], [-4.46, -5.93, 28.66], [-6.24, -4.4, 28.77], [-4.38, -6.5, 31.03], [-6.28, -7.88, 31.75], [-8.11, -6.17, 7.43], [-2.7, -4.57, 7.74], [-8.1, -6.76, 9.78], [-9.9, -8.36, 10.08], [-8.1, -4.99, 12.8], [-2.7, -6.58, 13.09], [-8.1, -8.79, 15.16], [-9.91, -7.19, 15.46], [-8.1, -6.03, 18.06], [-2.7, -4.44, 18.35], [-8.1, -6.64, 20.42], [-9.91, -8.24, 20.72], [-8.1, -4.99, 23.32], [-2.7, -6.58, 23.61], [-8.1, -8.79, 25.68], [-9.91, -7.19, 25.98], [-8.08, -5.84, 28.63], [-2.79, -4.2, 29.02], [-8.07, -6.37, 30.97], [-9.77, -8.03, 31.34], [-9.15, -8.31, 53.05], [-6.14, -6.84, 51.58], [-4.94, -0.96, 51.87], [-4.41, -7.79, 51.86], [-3.07, -0.0, 51.86], [-9.14, -8.31, 50.41], [-6.14, -6.84, 49.59], [-3.14, -5.37, 48.36], [-5.54, -8.31, 48.26], [-3.75, -0.42, 48.31], [-3.73, -7.37, 48.31], [-6.14, -6.84, 47.0], [-3.14, -5.37, 46.25], [-6.14, -6.83, 44.94], [-9.74, -6.83, 44.94], [-4.35, -7.78, 44.93], [-3.12, -0.01, 44.94], [-3.13, -5.37, 43.62], [-6.14, -6.84, 42.87], [-3.13, -5.36, 41.55], [-5.53, -8.3, 41.55], [-3.75, -0.43, 41.55], [-3.72, -7.36, 41.55], [-6.14, -6.84, 40.24], [-3.14, -5.37, 39.49], [-6.15, -6.83, 38.19], [-9.74, -6.84, 38.26], [-4.36, -7.77, 38.15], [-3.13, -0.02, 38.15], [-3.13, -5.38, 36.91], [-6.15, -6.82, 36.09], [-3.13, -5.36, 34.94], [-5.55, -8.34, 34.85], [-3.83, -0.38, 34.7], [-3.71, -7.33, 34.68], [-6.19, -6.93, 33.46], [-4.34, -2.43, 53.05], [-1.34, -0.96, 51.58], [-3.74, -3.9, 51.87], [-6.81, -1.91, 51.86], [-1.87, -2.94, 51.86], [-4.34, -2.43, 50.41], [-1.34, -0.96, 49.59], [-9.14, -8.31, 48.36], [-7.94, -2.43, 48.26], [-2.54, -3.36, 48.31], [-6.13, -1.49, 48.31], [-1.33, -0.96, 47.0], [-9.14, -8.31, 46.25], [-1.33, -0.95, 44.94], [-4.93, -0.96, 44.94], [-6.75, -1.9, 44.93], [-1.92, -2.95, 44.94], [-9.14, -8.3, 43.62], [-1.34, -0.96, 42.87], [-9.14, -8.3, 41.55], [-7.94, -2.42, 41.55], [-2.55, -3.37, 41.55], [-6.12, -1.48, 41.55], [-1.33, -0.96, 40.24], [-9.14, -8.31, 39.49], [-1.34, -0.96, 38.21], [-4.93, -0.98, 38.18], [-6.74, -1.9, 38.15], [-1.92, -2.97, 38.16], [-9.15, -8.28, 36.9], [-1.34, -0.97, 36.17], [-9.19, -8.31, 34.92], [-7.95, -2.39, 34.76], [-2.56, -3.42, 34.66], [-6.12, -1.46, 34.76], [-1.38, -0.92, 33.57], [-3.14, -5.37, 53.05], [-7.34, -3.9, 51.58], [-9.74, -6.84, 51.87], [-5.61, -4.85, 51.86], [-7.87, -5.88, 51.86], [-3.14, -5.37, 50.41], [-7.34, -3.9, 49.59], [-4.34, -2.43, 48.36], [-6.74, -5.37, 48.26], [-8.55, -6.3, 48.31], [-4.93, -4.43, 48.31], [-7.34, -3.9, 47.0], [-4.34, -2.43, 46.25], [-7.34, -3.89, 44.94], [-3.73, -3.89, 44.94], [-5.55, -4.84, 44.93], [-7.92, -5.89, 44.94], [-4.33, -2.43, 43.62], [-7.34, -3.9, 42.87], [-4.33, -2.42, 41.55], [-6.74, -5.36, 41.55], [-8.55, -6.31, 41.55], [-4.92, -4.42, 41.55], [-7.34, -3.9, 40.24], [-4.34, -2.43, 39.49], [-7.34, -3.9, 38.17], [-3.75, -3.88, 38.19], [-5.55, -4.83, 38.13], [-7.93, -5.9, 38.14], [-4.33, -2.44, 36.78], [-7.36, -3.92, 36.06], [-4.33, -2.42, 34.65], [-6.74, -5.38, 34.73], [-8.61, -6.31, 34.59], [-4.88, -4.49, 34.61], [-7.25, -3.86, 33.44]], "relaxed_positions_A": [[-4.5, -1.76, 7.43], [-6.3, -0.16, 7.74], [-4.5, -2.35, 9.78], [-6.3, -3.95, 10.08], [-4.5, -0.58, 12.8], [-6.3, -2.17, 13.09], [-4.5, -4.38, 15.16], [-6.3, -2.78, 15.46], [-4.5, -1.63, 18.06], [-6.3, -0.03, 18.35], [-4.5, -2.24, 20.42], [-6.3, -3.83, 20.72], [-4.5, -0.58, 23.32], [-6.3, -2.17, 23.61], [-4.5, -4.38, 25.68], [-6.3, -2.78, 25.98], [-4.33, -1.37, 28.19], [-6.17, -0.12, 29.2], [-4.47, -2.27, 32.04], [-6.39, -3.88, 31.62], [-0.9, -1.76, 7.43], [-2.7, -0.16, 7.74], [-8.1, -2.35, 9.78], [-2.7, -3.95, 10.08], [-0.9, -0.58, 12.8], [-2.7, -2.17, 13.09], [-8.1, -4.38, 15.16], [-2.7, -2.78, 15.46], [-0.9, -1.63, 18.06], [-2.7, -0.03, 18.35], [-8.1, -2.24, 20.42], [-2.7, -3.83, 20.72], [-0.9, -0.58, 23.32], [-2.7, -2.17, 23.61], [-8.1, -4.38, 25.68], [-2.7, -2.78, 25.98], [-0.79, -1.68, 28.71], [-2.61, -0.09, 28.91], [-8.08, -2.26, 31.02], [-2.62, -3.86, 31.48], [-4.5, -6.17, 7.43], [-6.3, -4.57, 7.74], [-4.5, -6.76, 9.78], [-6.3, -8.36, 10.08], [-4.5, -4.99, 12.8], [-6.3, -6.58, 13.09], [-4.5, -8.79, 15.16], [-6.3, -7.19, 15.46], [-4.5, -6.03, 18.06], [-6.3, -4.44, 18.35], [-4.5, -6.64, 20.42], [-6.3, -8.24, 20.72], [-4.5, -4.99, 23.32], [-6.3, -6.58, 23.61], [-4.5, -8.79, 25.68], [-6.3, -7.19, 25.98], [-4.47, -5.94, 28.66], [-6.24, -4.38, 28.77], [-4.37, -6.54, 31.07], [-6.27, -7.91, 31.69], [-8.11, -6.17, 7.43], [-2.7, -4.57, 7.74], [-8.1, -6.76, 9.78], [-9.9, -8.36, 10.08], [-8.1, -4.99, 12.8], [-2.7, -6.58, 13.09], [-8.1, -8.79, 15.16], [-9.91, -7.19, 15.46], [-8.1, -6.03, 18.06], [-2.7, -4.44, 18.35], [-8.1, -6.64, 20.42], [-9.91, -8.24, 20.72], [-8.1, -4.99, 23.32], [-2.7, -6.58, 23.61], [-8.1, -8.79, 25.68], [-9.91, -7.19, 25.98], [-8.1, -5.81, 28.61], [-2.81, -4.2, 29.07], [-8.06, -6.4, 30.98], [-9.74, -8.01, 31.43], [-9.17, -8.3, 52.98], [-6.16, -6.83, 51.51], [-4.96, -0.95, 51.8], [-4.43, -7.78, 51.79], [-3.09, 0.0, 51.79], [-9.16, -8.3, 50.34], [-6.16, -6.83, 49.52], [-3.16, -5.36, 48.29], [-5.56, -8.3, 48.2], [-3.76, -0.41, 48.24], [-3.75, -7.37, 48.24], [-6.16, -6.83, 46.93], [-3.16, -5.36, 46.19], [-6.16, -6.83, 44.87], [-9.76, -6.83, 44.87], [-4.37, -7.77, 44.87], [-3.14, -0.0, 44.87], [-3.15, -5.36, 43.55], [-6.16, -6.83, 42.81], [-3.15, -5.36, 41.49], [-5.55, -8.3, 41.49], [-3.77, -0.42, 41.49], [-3.74, -7.35, 41.49], [-6.16, -6.83, 40.17], [-3.16, -5.36, 39.42], [-6.16, -6.83, 38.12], [-9.76, -6.84, 38.16], [-4.37, -7.76, 38.11], [-3.15, -0.01, 38.11], [-3.14, -5.36, 36.84], [-6.18, -6.81, 36.06], [-3.14, -5.34, 34.86], [-5.57, -8.33, 34.79], [-3.83, -0.38, 34.7], [-3.75, -7.3, 34.68], [-6.21, -6.93, 33.44], [-4.36, -2.42, 52.98], [-1.36, -0.95, 51.51], [-3.76, -3.89, 51.8], [-6.83, -1.91, 51.79], [-1.89, -2.93, 51.79], [-4.36, -2.42, 50.34], [-1.36, -0.95, 49.52], [-9.16, -8.3, 48.29], [-7.96, -2.42, 48.2], [-2.56, -3.35, 48.24], [-6.15, -1.49, 48.24], [-1.35, -0.95, 46.93], [-9.16, -8.3, 46.19], [-1.35, -0.95, 44.87], [-4.95, -0.95, 44.87], [-6.77, -1.89, 44.87], [-1.94, -2.94, 44.87], [-9.16, -8.3, 43.55], [-1.36, -0.95, 42.81], [-9.16, -8.3, 41.49], [-7.96, -2.42, 41.49], [-2.57, -3.36, 41.49], [-6.14, -1.47, 41.49], [-1.35, -0.95, 40.17], [-9.16, -8.3, 39.42], [-1.35, -0.95, 38.14], [-4.95, -0.96, 38.07], [-6.76, -1.89, 38.11], [-1.94, -2.96, 38.13], [-9.17, -8.27, 36.78], [-1.36, -0.97, 36.12], [-9.22, -8.31, 34.74], [-7.96, -2.38, 34.7], [-2.57, -3.39, 34.66], [-6.14, -1.47, 34.74], [-1.37, -0.9, 33.52], [-3.16, -5.36, 52.98], [-7.36, -3.89, 51.51], [-9.76, -6.83, 51.8], [-5.63, -4.84, 51.79], [-7.89, -5.87, 51.79], [-3.16, -5.36, 50.34], [-7.36, -3.89, 49.52], [-4.36, -2.42, 48.29], [-6.76, -5.36, 48.2], [-8.57, -6.29, 48.24], [-4.95, -4.43, 48.24], [-7.36, -3.89, 46.93], [-4.36, -2.42, 46.19], [-7.36, -3.89, 44.87], [-3.75, -3.89, 44.87], [-5.57, -4.83, 44.87], [-7.94, -5.88, 44.87], [-4.35, -2.42, 43.55], [-7.36, -3.89, 42.81], [-4.35, -2.42, 41.49], [-6.75, -5.36, 41.49], [-8.57, -6.3, 41.49], [-4.94, -4.41, 41.49], [-7.36, -3.89, 40.17], [-4.36, -2.42, 39.42], [-7.35, -3.89, 38.09], [-3.76, -3.87, 38.12], [-5.56, -4.82, 38.1], [-7.95, -5.89, 38.12], [-4.34, -2.44, 36.72], [-7.38, -3.91, 36.02], [-4.35, -2.41, 34.59], [-6.76, -5.38, 34.67], [-8.62, -6.28, 34.54], [-4.9, -4.47, 34.59], [-7.26, -3.85, 33.41]], "largest_force_eV_per_A": 0.04}, "notes_on_the_results": {"warnings": ["The slab of SnO₂ carries a field, by which its levels are put 0.18 eV lower at the interface than in its middle. The values are less sure for that.", "In r²SCAN's narrower gaps the two crystals' bands overlap, so charge that passes between them may make the offsets too small."]}, "run_times": ["structure search with the learned potential PET-MAD and D3 (188 atoms): 603 s on 16 vCPUs (AMD EPYC).", "r²SCAN+rVV10 potentials and edges of a bulk crystal in our DFT code, 2 runs (6 to 8 atoms): 6 s each on 16 vCPUs (Intel Xeon).", "HSE06 band edges of a bulk crystal in our DFT code, 2 runs (6 to 8 atoms): 5 to 6 s each on 16 vCPUs (AMD EPYC).", "r²SCAN+rVV10 relaxation of a slab in our DFT code, 3 runs (80 to 188 atoms): 69 to 692 s each on 16 vCPUs (AMD EPYC).", "r²SCAN+rVV10 single point of a slab in our DFT code (188 atoms): 265 s on 60 vCPUs (Intel Xeon).", "r²SCAN+rVV10 single point of a slab in our DFT code, 2 runs (80 to 108 atoms): 55 to 90 s each on 16 vCPUs (AMD EPYC)."]}